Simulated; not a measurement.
{"formula": "Ca3Y2Sb3O14", "space_group": "C2/m", "property": "magnetic ground state among collinear orders", "method": {"name": "r²SCAN", "program": "dft", "known_error": "On oxides and halides that come out as metals without a U in our tests, it told rightly whether a magnet has a net moment or is an antiferromagnet in 25 of 44, and gave moments to 32 of 38 that have no magnetic order. Its competing phases and elements may have used one too. Put on one zero, their energies agreed within 0.13 meV per atom in nine of ten, but about one magnetic run in fifty ended in another state."}, "notes": ["The moments are spins alone, and a site's is that within a sphere whose radius is about 0.4 of its atom's shortest bond.", "A label such as O1 counts that element's sites, in the structure's order.", "The values with spin–orbit coupling rest on a further run, with no atom moved and the spins started along c. All the others leave it out.", "Without a U, r²SCAN can turn an insulating oxide or halide with moments into a metal.", "r²SCAN can give a metal moments that are too large, or that the real one lacks, and can choose the wrong order."], "caution": "Some of these results are doubtful; see the notes after them.", "structure": {"cell": {"a": 12.803, "b": 7.421, "c": 7.33, "beta": 124.38}, "sites": [["Ca", "2a", 0, 0, 0], ["Ca", "2b", 0, 0.5, 0], ["Ca", "2c", 0, 0, 0.5], ["Y", "4f", 0.25, 0.25, 0.5], ["Sb", "2d", 0, 0.5, 0.5], ["Sb", "4e", 0.25, 0.25, 0], ["O", "4i", 0.1282, 0, 0.3892], ["O", "4i", 0.187, 0, 0.9117], ["O", "4i", 0.3956, 0, 0.6179], ["O", "8j", 0.1088, 0.2977, 0.6884], ["O", "8j", 0.1435, 0.2654, 0.1121]], "relaxed_in": "r²SCAN", "starting_structure": "a guess, made by putting other elements into another crystal's structure, and relaxing or resizing it with learned potentials"}, "values": {"magnetic_order": "ferromagnetic", "kind_of_order_is_decided_in_this_method": true, "net_moment_μB_per_formula_unit": 1.0, "magnetisation_T": 0.041, "site_moments_μB": {"O1": 0.23, "O2": 0.06, "O5": 0.07}, "spin_polarisation_at_fermi_level_percent": -96, "whole_band_gap_of_the_insulating_spin_eV": 3.64, "with_spin_orbit": {"sizes_of_spin_moments_μB": {"O": {"from": 0.01, "to": 0.23}}, "net_spin_moment_μB_per_formula_unit": 1.0}, "without_it_on_the_same_k_points": {"sizes_of_spin_moments_μB": {"O": {"from": 0.01, "to": 0.23}}, "net_spin_moment_μB_per_formula_unit": 1.0}, "list_of_orders": [{"order": "parallel spins", "energy_meV_per_magnetic_atom": 0}, {"order": "spins opposed in all of the O1–O1 pairs at 4.52 Å and all at 4.71 Å", "energy_meV_per_magnetic_atom": 8.3}, {"order": "spins opposed in half of the O1–O1 pairs at 4.52 Å and none at 4.71 Å", "energy_meV_per_magnetic_atom": 9.0}, {"order": "spins opposed in half of the O1–O1 pairs at 4.52 Å and all at 4.71 Å", "energy_meV_per_magnetic_atom": 9.5}]}, "ground_state": {"method": "r²SCAN", "program": "dft", "energy_above_hull_meV_per_atom": 54}, "notes_on_the_results": {"notes": ["By their coarse meshes of k-points, the list's energies can be several meV off.", "The polarisation is averaged over about 0.1 eV, and is negative since it favours the minority spin.", "This is the lowest state found from 14 collinear starts. The list's distances and energies, per magnetic atom, are from rougher runs with fewer k-points, on the structure relaxed from parallel spins. With the full k-points, and relaxed only where that promised a gain, the best other state lies 8.7 meV per magnetic atom higher. The list leaves out further states, from +11.4 up. The atoms that count as magnetic here are 1/7 of the O.", "The ground state's Fermi level lies about 0.2 eV below a gap of about 3.3 eV, with 1 hole between them for every 22 atoms. A functional without exact exchange, or a high symmetry, can spread out a carrier that the real crystal traps. It is a half-metal, with its gap in the majority spin."]}}